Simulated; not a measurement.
{"formula": "Zr5Ge3N", "space_group": "P6_3/mcm", "property": "plasma frequency and Fermi velocity", "method": {"name": "r²SCAN", "program": "The DFT code and BoltzTraP2 26.3.1", "known_error": "In our tests on 28 metals, its plasma frequencies missed the measured ones by 13% in the median and were mostly too high, most of all in the magnets Fe and FeSn, at 1.7 and 2.6 times the measured."}, "notes": ["BoltzTraP2 interpolated the bands from 396 irreducible k-points. The sums over the Fermi surface are at 300 K, without spin–orbit coupling. The plasma frequency is Drude's, unscreened. All electrons are taken to have one mean free path λ, which isn't calculated. Correlations that make electrons heavier are left out."], "structure": {"cell": {"a": 7.997, "c": 5.66}, "sites": [["Zr", "4d", "1/3", "2/3", 0], ["Zr", "6g", 0.2317, 0, 0.25], ["Ge", "6g", 0.596, 0, 0.25], ["N", "2b", 0, 0, 0]], "relaxed_in": "r²SCAN", "starting_structure": "a guess, made by putting other elements into another crystal's structure, and relaxing or resizing it with learned potentials"}, "values": {"plasma_frequency_eV": 2.61, "rms_fermi_velocity_1e5_m_per_s": 3.41, "resistivity_times_mean_free_path_1e-16_ohm_m2": 26.3, "lowest_plasma_frequency_eV": 2.15, "highest_plasma_frequency_eV": 3.36, "resistivity_times_mean_free_path_along_best_axis_1e-16_ohm_m2": 17.6, "resistivity_times_mean_free_path_along_worst_axis_1e-16_ohm_m2": 34.9}, "ground_state": {"method": "r²SCAN", "program": "dft", "energy_above_hull_meV_per_atom": 0, "magnetic_order": "none"}, "notes_on_the_results": {"notes": ["The plasma frequency is 2.15 eV in the ab plane and 3.36 along c, with a root mean square of 2.61. On their own k-mesh, these sums have 0.39 states per eV and atom at the Fermi level.", "The resistivity times λ is 34.9 × 10⁻¹⁶ Ω m² in the ab plane and 17.6 along c, with a harmonic mean of 26.3."]}, "run_times": {"this_property": ["r²SCAN single point with band energies, 7 runs (18 atoms, 175 k-points): from 10 s (bands at 35 k-points) to 37 s (bands at 320 k-points) on 16 vCPUs (AMD EPYC), summing to 3.0 min.", "BoltzTraP2, band interpolation and Boltzmann transport, 4 runs (18 atoms): from 4 s (8 bands, 35 irreducible k-points) to 5 s (9 bands, 396 irreducible k-points) on 4 vCPUs (AMD EPYC), summing to 17 s.", "Together these used 49 vCPU-minutes."]}}